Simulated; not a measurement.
{"material": "P-3m1 CaMg₂N₂(0001) on Cmcm CaPtO₃(001)", "family": "junctions of semiconductors and insulators", "design": {"substrate": "CaPtO3", "film": "CaMg2N2", "fit": 1}, "method": "One abrupt interface between two stoichiometric slabs in vacuum, at 0 K, with the film strained to the substrate. Indices are on the axes of each space group's standard setting. Each crystal was relaxed beforehand in r²SCAN+rVV10 in VASP. The learned potential PET-MAD ranked its faces and endings, and with D3 chose the arrangement, and but for magnetic metals and some other magnets set the film's thinning and inner displacements and each slab's far face, which DFT holds as they are. r²SCAN+rVV10 in our DFT code (PAW, 480 eV, dipole correction) relaxed up to 6 Å on each side of the interface, and the same atoms of each slab alone, for up to three pairs of endings. The values are those of the pair with the highest work of separation less the cost of its two cuts, which is the potential's less what the bare slabs gain in DFT. A further search with PET-MAD and D3 then tried CaPtO₃(001) with further neutral cuts. Its best pair of endings was relaxed in the same way, with its next if that was within 0.5 J/m², unless the potential put them over 1.5 J/m² behind the first search's best. They're ranked against single points of the first search's leading pair on that build, whose relaxed bare film they use where they share it. In that ranking the cuts' costs are from the bare slabs' DFT energies. Any lead of under 0.4 J/m² then counts as a tie, as does one against a further pair that rests on the cost of a slab whose two faces are unlike. Band edges are those of the unstrained bulk crystals in HSE06, plus any spin–orbit shift, lined up by the atoms' potentials in each slab's middle, and followed to the interface along any field there. The spin–orbit shifts of CaPtO₃ are from r²SCAN in VASP.", "check_against_measurements": {"summary": "The valence offsets were compared with published measurements on 103 pairs, whatever face was measured, and the conduction offsets on 40, many of them derived from measured gaps. They were 0.91 and 0.93 eV off (root mean square). Half of the valence offsets were within 0.38 eV, but 19 missed by over 1 eV, and the worst by 3.9 eV. Sorted afterwards, those with a face that is said to be made neutral by a partly filled plane, or with a warning of a field, did no better than predicting no change, and those with a gap of over 6 eV were about 1.2 eV off. The work and the dipole are unchecked. About a fifth of the library was added after this comparison: most of its magnets, ordered alloys and semimetals, every crystal of over 24 atoms, and those with Pr, Nd or a noble gas.", "properties": {"valence offset": {"bar": "missed, with a mean error in a change of 0.92 eV, against a bar of 0.35 and 1.76 for predicting no change", "least_change_taken_as_resolved": "0.95 eV"}, "conduction offset": {"bar": "missed, with a mean error in a change of 0.70 eV, against a bar of 0.35 and 1.42 for predicting no change", "least_change_taken_as_resolved": "0.95 eV"}}}, "known_limit": "Our DFT code often warns that a k-mesh, which is shifted off Γ, lacks the crystal's symmetry. For 107 bulk crystals with that warning, the HSE06 gaps were within 0.1 eV of VASP's. Its effect on the slabs is untested.", "warnings": ["Nothing tests how far the two crystals would react in time, or whether this interface could be grown. Other faces, endings or oxygen contents can give very different values."], "caution": "Some of these results are doubtful; see the notes after them.", "substrate": {"formula": "CaPtO3", "space_group": "Cmcm", "lattice_lengths_A": [3.142, 9.849, 7.357], "face": "(001)", "cells_in_the_ending": 2, "outer_planes_before_relaxing": "O₂, Pt₂ at 0.3 Å, O₂ at 0.7 Å, Ca₂O₂ at 2.2 Å", "on_the_relaxed_bare_face": "each element's outermost atom lies at a depth of 0.0 Å for O, 0.4 Å for Pt and 2.0 Å for Ca", "hse06_gap_eV": 3.1, "r2scan_rvv10_gap_without_spin_orbit_coupling_eV": 1.64, "spin_orbit_coupling_included": true, "bare_ionisation_energy_eV": 7.62, "bare_electron_affinity_eV": 4.52}, "film": {"formula": "CaMg2N2", "space_group": "P-3m1", "lattice_lengths_A": [3.523, 3.523, 6.041], "face": "(0001)", "cells_in_the_ending": 1, "outer_planes_before_relaxing": "Mg, N at 0.6 Å, Ca at 2.2 Å", "on_the_relaxed_bare_face": "each element's outermost atom lies at a depth of 0.0 Å for Mg, 0.6 Å for N and 2.2 Å for Ca", "note": "The lattice lengths are the unstrained crystal's, and the bare levels the strained film's.", "hse06_gap_eV": 3.31, "r2scan_rvv10_gap_without_spin_orbit_coupling_eV": 2.79, "spin_orbit_coupling_included": false, "bare_ionisation_energy_eV": 3.54, "bare_electron_affinity_eV": 0.23}, "fit": "6 cells of CaMg₂N₂(0001) on 4 of CaPtO₃(001), with [11-20] along [3-10], in 61.9 Å² and 210 atoms; the film is strained by −0.5% and −3.6% in the plane and +1.6% along its normal", "values": {"valence_offset_eV": 0.9, "conduction_offset_eV": 1.11, "work_of_separation_J_per_m2": 2.92, "shortest_distance_across_A": 1.97, "interface_dipole_eV": -3.17, "alignment": "staggered (type II), with the lower conduction edge in CaPtO₃ and the higher valence edge in CaMg₂N₂"}, "standard_errors": {}, "definitions": {"valence_offset_eV": "The film's valence edge less the substrate's.", "conduction_offset_eV": "The film's conduction edge less the substrate's.", "work_of_separation_J_per_m2": "The energy to part the interface into two relaxed slabs, with the film still strained.", "shortest_distance_across_A": "The shortest distance between an atom of the substrate and one of the film.", "interface_dipole_eV": "How far joining raises the film's levels against the substrate's, from where a common vacuum level puts them."}, "search": ["the learned potential PET-MAD, with D3's dispersion, relaxed 32 placings in its first search and 32 more in its further one, and has a work of separation of 3.19 J/m² for the reported placing", "CaPtO₃ ends, before relaxing and in 2 cells of its face, in O₂, Pt₂ at 0.3 Å, O₂ at 0.7 Å, Ca₂O₂ at 2.2 Å", "CaMg₂N₂ ends, before relaxing and in one cell of its face, in Mg, N at 0.6 Å, Ca at 2.2 Å"], "other_endings": ["in the same functional, on the earlier build, with CaPtO₃ ending in CaO, O₂ at 1.5 Å, Pt₂ at 1.8 Å, O₂ at 2.2 Å, which ranks 2.08 J/m² behind: valence offset +0.87 eV, conduction offset +1.09 eV, dipole −1.15 eV and work of separation 1.04 J/m², with a bare ionisation energy of 5.58 eV for CaPtO₃ and Mg–O nearest across (its joined cell's furthest atom, of Mg, moved 0.73 Å; less sure, for a field in a slab, next to no gap in the joined cell and states deep in a bare slab's gap)", "in the potential alone with CaPtO₃ ending in Ca₂O₂, O₂ at 1.5 Å, Pt₂ at 1.8 Å, O₂ at 2.2 Å, from a further search, which ranks 1.64 J/m² behind there; it didn't go on to DFT"], "bonding": "shortest distance across 1.97 Å (Mg–O, the film's atom first); contacts within 1.17 times their covalent radii and 0.7 Å of both atoms' shortest: Mg–O 12.9 per nm² at 1.97–2.27 Å, N–Pt 4.8 per nm² at 2.20–2.31 Å, Mg–Pt 6.5 per nm² at 2.53–2.69 Å", "structure": {"cell_A": [[-4.713, 4.924, 0.0], [-7.855, -4.924, 0.0], [0.0, 0.0, 53.76]], "symbols": "Ca O Ca O O O Pt Pt O O Ca O Ca O O O Pt Pt O O Ca O Ca O O O Pt Pt O O Ca O Ca O O O Pt Pt O O Ca O Ca O O O Pt Pt O O Ca O Ca O O O Pt Pt O O Ca O Ca O O O Pt Pt O O Ca O Ca O O O Pt Pt O O Ca O Ca O O O Pt Pt O O Ca O Ca O O O Pt Pt O O Ca O Ca O O O Pt Pt O O Ca O Ca O O O Pt Pt O O Mg N Ca N Mg Mg N Ca N Mg Mg N Ca N Mg Mg N Ca N Mg Mg N Ca N Mg Mg N Ca N Mg Mg N Ca N Mg Mg N Ca N Mg Mg N Ca N Mg Mg N Ca N Mg Mg N Ca N Mg Mg N Ca N Mg Mg N Ca N Mg Mg N Ca N Mg Mg N Ca N Mg Mg N Ca N Mg Mg N Ca N Mg Mg N Ca N Mg", "substrate_atoms": 120, "positions_from_the_learned_potential_A": [[-4.71, 2.34, 7.69], [-7.86, -4.09, 7.44], [-9.43, -2.59, 7.69], [-3.14, 0.84, 7.44], [-7.85, -1.19, 8.9], [-11.0, -1.19, 8.9], [-7.86, -4.86, 9.31], [-3.14, 0.06, 9.31], [-4.71, 1.29, 9.73], [-1.57, 1.29, 9.73], [-7.86, -2.44, 11.2], [-4.72, 4.11, 11.15], [-3.14, 2.49, 11.2], [-9.43, -0.81, 11.15], [-4.71, 1.27, 12.65], [-1.57, 1.27, 12.65], [0.0, 0.0, 12.99], [-3.14, 0.0, 12.99], [-7.86, -1.27, 13.34], [-11.0, -1.27, 13.34], [-4.71, 2.47, 14.83], [-7.86, -4.11, 14.83], [-9.43, -2.45, 14.83], [-3.14, 0.82, 14.83], [-7.86, -1.27, 16.33], [-11.0, -1.27, 16.33], [0.0, 0.0, 16.67], [-3.14, 0.0, 16.67], [-4.71, 1.27, 17.02], [-1.57, 1.27, 17.02], [-7.86, -2.47, 18.51], [-4.71, 4.11, 18.51], [-3.14, 2.45, 18.51], [-9.43, -0.82, 18.51], [-4.71, 1.27, 20.0], [-1.57, 1.27, 20.0], [0.0, 0.0, 20.35], [-3.14, 0.0, 20.35], [-7.86, -1.27, 20.7], [-11.0, -1.27, 20.7], [-4.71, 2.47, 22.19], [-7.86, -4.11, 22.19], [-9.43, -2.45, 22.19], [-3.14, 0.82, 22.19], [-7.86, -1.27, 23.68], [-11.0, -1.25, 23.67], [-7.86, -4.92, 24.02], [-3.15, -0.01, 24.01], [-4.71, 1.25, 24.37], [-1.58, 1.26, 24.38], [-7.84, -2.52, 25.88], [-4.73, 4.1, 25.83], [-3.13, 2.48, 25.79], [-9.41, -0.83, 25.84], [-4.68, 1.36, 27.39], [-1.41, 1.2, 27.52], [-4.71, 4.64, 27.83], [-3.11, 0.07, 27.61], [-7.71, -1.34, 27.95], [-10.93, -1.53, 28.0], [-6.28, -2.59, 7.69], [-6.28, 0.84, 7.44], [-7.85, 2.34, 7.69], [-9.43, 0.84, 7.44], [-6.28, 3.74, 8.9], [-4.71, -1.19, 8.9], [-6.28, 0.06, 9.31], [-9.43, 0.06, 9.31], [-6.28, -3.63, 9.73], [-7.86, 1.29, 9.73], [-6.29, 2.49, 11.2], [-6.29, -0.81, 11.15], [-4.71, -2.44, 11.2], [-3.14, -0.81, 11.15], [-6.28, -3.65, 12.65], [-7.86, 1.27, 12.65], [-6.28, 0.0, 12.99], [-9.43, 0.0, 12.99], [-6.28, 3.65, 13.34], [-4.71, -1.27, 13.34], [-6.28, -2.45, 14.83], [-6.28, 0.82, 14.83], [-7.86, 2.47, 14.83], [-9.43, 0.82, 14.83], [-6.28, 3.65, 16.33], [-4.71, -1.27, 16.33], [-6.28, 0.0, 16.67], [-9.43, 0.0, 16.67], [-6.28, -3.65, 17.02], [-7.86, 1.27, 17.02], [-6.28, 2.45, 18.51], [-6.28, -0.82, 18.51], [-4.71, -2.47, 18.51], [-3.14, -0.82, 18.51], [-6.28, -3.65, 20.0], [-7.86, 1.27, 20.0], [-6.28, 0.0, 20.35], [-9.43, 0.0, 20.35], [-6.28, 3.65, 20.7], [-4.71, -1.27, 20.7], [-6.28, -2.45, 22.19], [-6.28, 0.82, 22.19], [-7.86, 2.47, 22.19], [-9.43, 0.82, 22.19], [-6.28, 3.66, 23.67], [-4.72, -1.28, 23.68], [-6.28, -0.01, 24.02], [-9.42, -0.0, 24.02], [-6.28, -3.66, 24.41], [-7.85, 1.26, 24.39], [-6.28, 2.42, 25.82], [-6.28, -0.82, 25.84], [-4.73, -2.54, 25.91], [-3.16, -0.86, 25.81], [-6.28, -3.88, 27.65], [-7.91, 1.22, 27.51], [-6.23, 0.05, 27.72], [-9.37, -0.2, 27.8], [-6.42, 3.57, 27.98], [-4.67, -1.2, 27.89], [-9.31, -0.19, 46.32], [-11.23, 0.34, 45.71], [-9.73, 1.74, 44.1], [-9.29, -0.15, 42.45], [-11.22, 0.38, 41.9], [-9.29, -0.14, 40.17], [-11.22, 0.39, 39.6], [-9.73, 1.77, 37.97], [-9.29, -0.14, 36.34], [-11.22, 0.39, 35.77], [-9.29, -0.14, 34.05], [-11.21, 0.4, 33.51], [-5.0, -3.08, 31.98], [-9.23, -0.05, 30.01], [-11.1, 0.71, 29.67], [-4.86, 3.91, 46.32], [-2.07, -0.48, 45.71], [-8.43, -4.01, 44.1], [-4.84, 3.95, 42.45], [-2.05, -0.45, 41.9], [-4.84, 3.97, 40.17], [-2.05, -0.43, 39.6], [-8.42, -3.98, 37.97], [-4.84, 3.97, 36.34], [-2.05, -0.43, 35.77], [-4.82, 3.98, 34.04], [-2.03, -0.42, 33.52], [-8.38, -3.9, 31.88], [-4.71, 4.19, 30.11], [-2.04, -0.55, 29.83], [-3.55, -1.83, 46.32], [-5.47, -1.3, 45.71], [-3.97, 0.09, 44.1], [-3.53, -1.79, 42.45], [-5.46, -1.27, 41.9], [-3.53, -1.78, 40.17], [-5.46, -1.25, 39.6], [-3.97, 0.13, 37.97], [-3.53, -1.78, 36.34], [-5.46, -1.25, 35.77], [-3.52, -1.75, 34.05], [-5.44, -1.24, 33.56], [-3.98, 0.17, 31.85], [-3.5, -1.79, 30.67], [-5.36, -1.37, 29.74], [-6.95, -2.65, 46.32], [-8.87, -2.12, 45.71], [-7.38, -0.73, 44.1], [-6.94, -2.61, 42.45], [-8.86, -2.09, 41.9], [-6.94, -2.6, 40.17], [-8.86, -2.07, 39.6], [-7.38, -0.7, 37.97], [-6.94, -2.6, 36.34], [-8.86, -2.07, 35.77], [-6.95, -2.55, 34.01], [-8.89, -2.05, 33.47], [-7.47, -0.63, 31.66], [-6.91, -2.55, 30.61], [-8.79, -2.37, 29.33], [-2.5, 1.45, 46.32], [-4.42, 1.98, 45.71], [-10.78, -1.55, 44.1], [-2.49, 1.49, 42.45], [-4.41, 2.02, 41.9], [-2.49, 1.5, 40.17], [-4.41, 2.03, 39.6], [-10.78, -1.52, 37.97], [-2.49, 1.5, 36.34], [-4.41, 2.03, 35.77], [-2.5, 1.52, 34.02], [-4.43, 2.03, 33.47], [-10.75, -1.5, 31.67], [-2.55, 1.43, 30.31], [-4.32, 2.16, 29.27], [-5.9, 0.63, 46.32], [-7.83, 1.16, 45.71], [-6.33, 2.56, 44.1], [-5.89, 0.67, 42.45], [-7.82, 1.2, 41.9], [-5.89, 0.68, 40.17], [-7.81, 1.21, 39.6], [-6.33, 2.59, 37.97], [-5.89, 0.68, 36.34], [-7.81, 1.21, 35.77], [-5.9, 0.66, 34.07], [-7.8, 1.21, 33.52], [-6.35, 2.54, 31.94], [-5.93, 0.68, 29.91], [-7.81, 1.52, 29.48]], "relaxed_positions_A": [[-4.71, 2.34, 7.69], [-7.86, -4.09, 7.44], [-9.43, -2.59, 7.69], [-3.14, 0.84, 7.44], [-7.85, -1.19, 8.9], [-11.0, -1.19, 8.9], [-7.86, -4.86, 9.31], [-3.14, 0.06, 9.31], [-4.71, 1.29, 9.73], [-1.57, 1.29, 9.73], [-7.86, -2.44, 11.2], [-4.72, 4.11, 11.15], [-3.14, 2.49, 11.2], [-9.43, -0.81, 11.15], [-4.71, 1.27, 12.65], [-1.57, 1.27, 12.65], [0.0, 0.0, 12.99], [-3.14, 0.0, 12.99], [-7.86, -1.27, 13.34], [-11.0, -1.27, 13.34], [-4.71, 2.47, 14.83], [-7.86, -4.11, 14.83], [-9.43, -2.45, 14.83], [-3.14, 0.82, 14.83], [-7.86, -1.27, 16.33], [-11.0, -1.27, 16.33], [0.0, 0.0, 16.67], [-3.14, 0.0, 16.67], [-4.71, 1.27, 17.02], [-1.57, 1.27, 17.02], [-7.86, -2.47, 18.51], [-4.71, 4.11, 18.51], [-3.14, 2.45, 18.51], [-9.43, -0.82, 18.51], [-4.71, 1.27, 20.0], [-1.57, 1.27, 20.0], [0.0, 0.0, 20.35], [-3.14, 0.0, 20.35], [-7.86, -1.27, 20.7], [-11.0, -1.27, 20.7], [-4.71, 2.47, 22.19], [-7.86, -4.11, 22.19], [-9.43, -2.45, 22.19], [-3.14, 0.82, 22.19], [-7.85, -1.27, 23.67], [-11.0, -1.26, 23.66], [-7.85, -4.92, 24.02], [-3.14, -0.0, 24.03], [-4.71, 1.25, 24.39], [-1.57, 1.26, 24.39], [-7.84, -2.51, 25.88], [-4.72, 4.12, 25.84], [-3.13, 2.48, 25.79], [-9.4, -0.83, 25.84], [-4.69, 1.36, 27.4], [-1.37, 1.2, 27.5], [-4.7, 4.63, 27.83], [-3.09, 0.09, 27.68], [-7.71, -1.36, 27.95], [-10.94, -1.55, 27.98], [-6.28, -2.59, 7.69], [-6.28, 0.84, 7.44], [-7.85, 2.34, 7.69], [-9.43, 0.84, 7.44], [-6.28, 3.74, 8.9], [-4.71, -1.19, 8.9], [-6.28, 0.06, 9.31], [-9.43, 0.06, 9.31], [-6.28, -3.63, 9.73], [-7.86, 1.29, 9.73], [-6.29, 2.49, 11.2], [-6.29, -0.81, 11.15], [-4.71, -2.44, 11.2], [-3.14, -0.81, 11.15], [-6.28, -3.65, 12.65], [-7.86, 1.27, 12.65], [-6.28, 0.0, 12.99], [-9.43, 0.0, 12.99], [-6.28, 3.65, 13.34], [-4.71, -1.27, 13.34], [-6.28, -2.45, 14.83], [-6.28, 0.82, 14.83], [-7.86, 2.47, 14.83], [-9.43, 0.82, 14.83], [-6.28, 3.65, 16.33], [-4.71, -1.27, 16.33], [-6.28, 0.0, 16.67], [-9.43, 0.0, 16.67], [-6.28, -3.65, 17.02], [-7.86, 1.27, 17.02], [-6.28, 2.45, 18.51], [-6.28, -0.82, 18.51], [-4.71, -2.47, 18.51], [-3.14, -0.82, 18.51], [-6.28, -3.65, 20.0], [-7.86, 1.27, 20.0], [-6.28, 0.0, 20.35], [-9.43, 0.0, 20.35], [-6.28, 3.65, 20.7], [-4.71, -1.27, 20.7], [-6.28, -2.45, 22.19], [-6.28, 0.82, 22.19], [-7.86, 2.47, 22.19], [-9.43, 0.82, 22.19], [-6.28, 3.66, 23.67], [-4.71, -1.27, 23.68], [-6.28, -0.01, 24.03], [-9.42, -0.01, 24.03], [-6.27, -3.67, 24.42], [-7.85, 1.25, 24.41], [-6.28, 2.45, 25.85], [-6.28, -0.82, 25.85], [-4.72, -2.52, 25.95], [-3.15, -0.82, 25.85], [-6.27, -3.91, 27.65], [-7.92, 1.2, 27.54], [-6.23, 0.03, 27.74], [-9.37, -0.23, 27.81], [-6.41, 3.57, 27.98], [-4.66, -1.17, 27.93], [-9.33, -0.23, 46.35], [-11.25, 0.3, 45.74], [-9.75, 1.69, 44.13], [-9.31, -0.19, 42.48], [-11.24, 0.33, 41.93], [-9.31, -0.18, 40.21], [-11.23, 0.34, 39.64], [-9.75, 1.72, 38.0], [-9.31, -0.18, 36.37], [-11.23, 0.34, 35.8], [-9.31, -0.19, 34.07], [-11.23, 0.35, 33.49], [-5.02, -3.12, 32.01], [-9.24, -0.12, 30.0], [-11.08, 0.68, 29.68], [-4.87, 3.87, 46.35], [-2.08, -0.52, 45.74], [-8.44, -4.05, 44.13], [-4.86, 3.91, 42.48], [-2.07, -0.49, 41.93], [-4.86, 3.92, 40.21], [-2.07, -0.48, 39.64], [-8.44, -4.02, 38.0], [-4.86, 3.92, 36.37], [-2.07, -0.48, 35.8], [-4.83, 3.93, 34.06], [-2.05, -0.47, 33.5], [-8.37, -3.96, 31.88], [-4.7, 4.16, 30.09], [-2.03, -0.68, 29.85], [-3.56, -1.88, 46.35], [-5.49, -1.34, 45.74], [-3.99, 0.05, 44.13], [-3.55, -1.83, 42.48], [-5.48, -1.31, 41.93], [-3.55, -1.82, 40.21], [-5.47, -1.3, 39.64], [-3.99, 0.08, 38.0], [-3.55, -1.82, 36.37], [-5.47, -1.3, 35.8], [-3.54, -1.79, 34.09], [-5.46, -1.28, 33.55], [-3.99, 0.12, 31.86], [-3.51, -1.85, 30.69], [-5.36, -1.41, 29.76], [-6.97, -2.7, 46.35], [-8.89, -2.16, 45.74], [-7.39, -0.77, 44.13], [-6.96, -2.66, 42.48], [-8.88, -2.13, 41.93], [-6.95, -2.64, 40.21], [-8.88, -2.12, 39.64], [-7.39, -0.74, 38.0], [-6.95, -2.64, 36.37], [-8.88, -2.12, 35.8], [-6.97, -2.6, 34.03], [-8.91, -2.1, 33.44], [-7.49, -0.7, 31.7], [-6.92, -2.59, 30.6], [-8.76, -2.42, 29.3], [-2.52, 1.41, 46.35], [-4.44, 1.94, 45.74], [-10.8, -1.59, 44.13], [-2.5, 1.45, 42.48], [-4.43, 1.97, 41.93], [-2.5, 1.46, 40.21], [-4.43, 1.99, 39.64], [-10.8, -1.56, 38.0], [-2.5, 1.46, 36.37], [-4.43, 1.99, 35.8], [-2.51, 1.48, 34.04], [-4.44, 1.99, 33.46], [-10.78, -1.54, 31.69], [-2.59, 1.3, 30.14], [-4.35, 2.13, 29.26], [-5.92, 0.59, 46.35], [-7.84, 1.12, 45.74], [-6.35, 2.51, 44.13], [-5.91, 0.63, 42.48], [-7.83, 1.15, 41.93], [-5.91, 0.64, 40.21], [-7.83, 1.17, 39.64], [-6.35, 2.54, 38.0], [-5.91, 0.64, 36.37], [-7.83, 1.17, 35.8], [-5.91, 0.61, 34.1], [-7.82, 1.17, 33.54], [-6.39, 2.48, 32.01], [-5.94, 0.65, 29.89], [-7.84, 1.44, 29.53]], "largest_force_eV_per_A": 0.043}, "notes_on_the_results": {"warnings": ["Alone, the slab of CaPtO₃ has states deep in its gap, as a face that isn't fully reconstructed does. Its bare levels, the dipole and the work may therefore be far from a real surface's, and so may the line-up where the crystals hardly bond.", "Alone, the slab of CaMg₂N₂ has states deep in its gap, as a face that isn't fully reconstructed does. Its bare levels, the dipole and the work may therefore be far from a real surface's, and so may the line-up where the crystals hardly bond.", "The comparison with measurements was made on an earlier build than this pair's runs, and wasn't repeated on theirs."]}, "run_times": ["structure search with the learned potential PET-MAD and D3 (210 atoms): 425 s on 16 vCPUs (AMD EPYC).", "r²SCAN+rVV10 potentials and edges of a bulk crystal in our DFT code, 2 runs (5 to 10 atoms): 5 s each on 16 vCPUs (AMD EPYC).", "HSE06 band edges of a bulk crystal in our DFT code, 2 runs (5 to 10 atoms): 5 to 6 s each on 16 vCPUs (AMD EPYC).", "r²SCAN+rVV10 relaxation of a slab in our DFT code, 3 runs (90 to 210 atoms): 101 to 1,145 s each on 16 vCPUs (Intel Xeon).", "r²SCAN+rVV10 single point of a slab in our DFT code, 3 runs (90 to 210 atoms): 79 to 816 s each on 16 vCPUs (Intel Xeon).", "structure search with the learned potential PET-MAD and D3 (210 atoms): 700 s on 16 vCPUs (AMD EPYC).", "r²SCAN+rVV10 single point of a slab in our DFT code, 2 runs (210 atoms): 269 to 705 s each on 32 vCPUs (AMD EPYC, Intel Xeon).", "r²SCAN+rVV10 single point of a slab in our DFT code, 2 runs (120 atoms): 105 to 124 s each on 16 vCPUs (AMD EPYC).", "r²SCAN+rVV10 single point of a slab in our DFT code (90 atoms): 174 s on 8 vCPUs (AMD EPYC).", "potentials and band edges of a bulk crystal in our DFT code, in r²SCAN+rVV10, 2 runs (5 to 10 atoms): 5 to 12 s each on 16 vCPUs (AMD EPYC, Intel Xeon).", "r²SCAN+rVV10 relaxation of a slab in our DFT code (210 atoms): 419 s on 32 vCPUs (Intel Xeon).", "r²SCAN+rVV10 relaxation of a slab in our DFT code (120 atoms): 179 s on 16 vCPUs (AMD EPYC).", "energies of bare slabs, with their faces cut and relaxed, in the learned potential PET-MAD with D3 (120 atoms): 39 s on 4 vCPUs (Intel Xeon).", "HSE06 band edges of CaPtO₃, at listed points and over the zone, in our DFT code (10 atoms): 29 s on 16 vCPUs (Intel Xeon).", "HSE06 band edges of CaMg₂N₂, at listed points and over the zone, in our DFT code (5 atoms): 10 s on 16 vCPUs (AMD EPYC)."]}